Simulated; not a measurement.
{"material": "P4/nmm PrSF(001) on Pbca PdS₂(001)", "family": "junctions of semiconductors and insulators", "design": {"substrate": "PdS2", "film": "PrSF", "fit": 1}, "method": "One abrupt interface between two stoichiometric slabs in vacuum, at 0 K, with the film strained to the substrate. Indices are on the axes of each space group's standard setting. Each crystal was relaxed beforehand in r²SCAN+rVV10 in VASP. The learned potential PET-MAD ranked its faces and endings, and with D3 chose the arrangement, and but for magnetic metals and some other magnets set the film's thinning and inner displacements and each slab's far face, which DFT holds as they are. r²SCAN+rVV10 in our DFT code (PAW, 480 eV, dipole correction) relaxed up to 6 Å on each side of the interface, and the same atoms of each slab alone, for up to three pairs of endings. The values are those of the pair with the highest work of separation less the cost of its two cuts, which is the potential's less what the bare slabs gain in DFT. Band edges are those of the unstrained bulk crystals in HSE06, plus any spin–orbit shift from r²SCAN in VASP, lined up by the atoms' potentials in each slab's middle, and followed to the interface along any field there.", "check_against_measurements": {"summary": "The valence offsets were compared with published measurements on 103 pairs, whatever face was measured, and the conduction offsets on 40, many of them derived from measured gaps. They were 0.91 and 0.93 eV off (root mean square). Half of the valence offsets were within 0.38 eV, but 19 missed by over 1 eV, and the worst by 3.9 eV. Sorted afterwards, those with a face that is said to be made neutral by a partly filled plane, or with a warning of a field, did no better than predicting no change, and those with a gap of over 6 eV were about 1.2 eV off. The work and the dipole are unchecked. About a fifth of the library was added after this comparison: most of its magnets, ordered alloys and semimetals, every crystal of over 24 atoms, and those with Pr, Nd or a noble gas.", "properties": {"valence offset": {"bar": "missed, with a mean error in a change of 0.92 eV, against a bar of 0.35 and 1.76 for predicting no change", "least_change_taken_as_resolved": "0.95 eV"}, "conduction offset": {"bar": "missed, with a mean error in a change of 0.70 eV, against a bar of 0.35 and 1.42 for predicting no change", "least_change_taken_as_resolved": "0.95 eV"}}}, "warnings": ["The 4f electrons of Pr are held in the core, as for a trivalent atom, by pslibrary's PAW files with an added f projector that was set by agreement with VASP.", "In real PrSF, 4f levels can lie inside this gap, which may then be narrower, and neither code has them.", "Nothing tests how far the two crystals would react in time, or whether this interface could be grown. Other faces, endings or oxygen contents can give very different values."], "substrate": {"formula": "PdS2", "space_group": "Pbca", "lattice_lengths_A": [5.48, 5.559, 7.543], "face": "(001)", "cells_in_the_ending": 1, "outer_planes_before_relaxing": "S₂, Pd₂ at 0.6 Å, S₂ at 1.2 Å", "on_the_relaxed_bare_face": "each element's outermost atom lies at a depth of 0.0 Å for S and 0.7 Å for Pd", "hse06_gap_eV": 0.91, "r2scan_rvv10_gap_without_spin_orbit_coupling_eV": 0.12, "spin_orbit_coupling_included": true, "bare_ionisation_energy_eV": 5.35, "bare_electron_affinity_eV": 4.44}, "film": {"formula": "PrSF", "space_group": "P4/nmm", "lattice_lengths_A": [3.972, 3.972, 6.928], "face": "(001)", "cells_in_the_ending": 1, "outer_planes_before_relaxing": "S, Pr at 0.8 Å, F₂ at 2.4 Å", "on_the_relaxed_bare_face": "each element's outermost atom lies at a depth of 0.0 Å for S, 1.0 Å for Pr and 2.6 Å for F", "note": "The lattice lengths are the unstrained crystal's, and the bare levels the strained film's.", "hse06_gap_eV": 2.08, "r2scan_rvv10_gap_without_spin_orbit_coupling_eV": 1.63, "spin_orbit_coupling_included": true, "bare_ionisation_energy_eV": 6.96, "bare_electron_affinity_eV": 4.88}, "fit": "2 cells of PrSF(001) on 1 of PdS₂(001), with [1-10] along [100], in 30.5 Å² and 72 atoms; the film is strained by −1.0% and −2.4% in the plane and +2.0% along its normal", "values": {"valence_offset_eV": -1.3, "conduction_offset_eV": -0.13, "work_of_separation_J_per_m2": 0.58, "shortest_distance_across_A": 3.07, "interface_dipole_eV": 0.31, "alignment": "between types I and II, as the two conduction edges are nearly level"}, "standard_errors": {}, "definitions": {"valence_offset_eV": "The film's valence edge less the substrate's.", "conduction_offset_eV": "The film's conduction edge less the substrate's.", "work_of_separation_J_per_m2": "The energy to part the interface into two relaxed slabs, with the film still strained.", "shortest_distance_across_A": "The shortest distance between an atom of the substrate and one of the film.", "interface_dipole_eV": "How far joining raises the film's levels against the substrate's, from where a common vacuum level puts them."}, "search": ["the learned potential PET-MAD, with D3's dispersion, relaxed 32 placings, and has a work of separation of 0.59 J/m² for this one", "PdS₂ ends, before relaxing and in one cell of its face, in S₂, Pd₂ at 0.6 Å, S₂ at 1.2 Å", "PrSF ends, before relaxing and in one cell of its face, in S, Pr at 0.8 Å, F₂ at 2.4 Å", "the potential has no spin, and was given La in place of Pr"], "other_endings": [], "bonding": "shortest distance across 3.07 Å (S–Pd, the film's atom first); contacts within 1.17 times their covalent radii and 0.7 Å of both atoms' shortest: Pr–S 6.6 per nm² at 3.34 Å", "structure": {"cell_A": [[5.48, 0.0, 0.0], [0.0, 5.559, 0.0], [0.0, 0.0, 56.0]], "symbols": "S S Pd Pd S S S S Pd Pd S S S S Pd Pd S S S S Pd Pd S S S S Pd Pd S S S S Pd Pd S S S Pr F F Pr S S Pr F F Pr S S Pr F F Pr S S Pr F F Pr S S Pr F F Pr S S Pr F F Pr S", "substrate_atoms": 36, "positions_from_the_learned_potential_A": [[4.91, 4.93, 7.07], [3.31, 2.15, 7.07], [2.75, 5.54, 7.72], [5.47, 2.76, 7.72], [0.58, 0.6, 8.3], [2.16, 3.38, 8.3], [3.32, 0.61, 10.81], [4.9, 3.39, 10.81], [0.0, 0.0, 11.42], [2.74, 2.78, 11.42], [2.17, 4.95, 12.04], [0.57, 2.17, 12.04], [4.91, 4.95, 14.58], [3.31, 2.17, 14.58], [2.74, 0.0, 15.19], [0.0, 2.78, 15.19], [0.57, 0.61, 15.81], [2.17, 3.39, 15.81], [3.31, 0.61, 18.35], [4.91, 3.39, 18.35], [0.0, 0.0, 18.96], [2.74, 2.78, 18.96], [2.17, 4.95, 19.58], [0.57, 2.17, 19.58], [4.91, 4.95, 22.12], [3.31, 2.17, 22.12], [2.74, 5.56, 22.73], [5.48, 2.78, 22.73], [0.58, 0.61, 23.35], [2.16, 3.39, 23.35], [3.33, 0.69, 25.83], [4.89, 3.47, 25.83], [5.48, 0.08, 26.46], [2.74, 2.86, 26.46], [2.18, 5.02, 27.06], [0.56, 2.25, 27.06], [0.01, 2.24, 48.93], [2.75, 2.24, 47.96], [1.37, 3.62, 46.29], [1.38, 0.84, 46.29], [5.48, 2.23, 44.64], [2.74, 2.23, 43.73], [0.0, 2.23, 41.66], [2.74, 2.23, 40.77], [1.37, 3.62, 39.16], [1.37, 0.84, 39.16], [5.48, 2.23, 37.55], [2.74, 2.23, 36.66], [0.0, 2.23, 34.59], [2.74, 2.23, 33.67], [1.37, 3.62, 32.03], [1.37, 0.84, 32.03], [0.01, 2.24, 30.36], [2.78, 2.23, 29.46], [2.75, 5.02, 48.93], [0.01, 5.02, 47.96], [4.11, 0.84, 46.29], [4.12, 3.62, 46.29], [2.74, 5.01, 44.64], [0.0, 5.01, 43.73], [2.74, 5.01, 41.66], [0.0, 5.01, 40.77], [4.11, 0.84, 39.16], [4.11, 3.62, 39.16], [2.74, 5.01, 37.55], [0.0, 5.01, 36.66], [2.74, 5.01, 34.59], [5.48, 5.01, 33.67], [4.11, 0.84, 32.04], [4.11, 3.62, 32.04], [2.74, 5.02, 30.36], [5.44, 5.01, 29.46]], "relaxed_positions_A": [[4.91, 4.93, 7.07], [3.31, 2.15, 7.07], [2.75, 5.54, 7.72], [5.47, 2.76, 7.72], [0.58, 0.6, 8.3], [2.16, 3.38, 8.3], [3.32, 0.61, 10.81], [4.9, 3.39, 10.81], [0.0, 0.0, 11.42], [2.74, 2.78, 11.42], [2.17, 4.95, 12.04], [0.57, 2.17, 12.04], [4.91, 4.95, 14.58], [3.31, 2.17, 14.58], [2.74, 0.0, 15.19], [0.0, 2.78, 15.19], [0.57, 0.61, 15.81], [2.17, 3.39, 15.81], [3.31, 0.61, 18.35], [4.91, 3.39, 18.35], [0.0, 0.0, 18.96], [2.74, 2.78, 18.96], [2.17, 4.95, 19.58], [0.57, 2.17, 19.58], [4.91, 4.95, 22.12], [3.31, 2.17, 22.12], [2.74, 5.56, 22.73], [5.48, 2.78, 22.73], [0.58, 0.62, 23.35], [2.16, 3.4, 23.35], [3.34, 0.7, 25.88], [4.89, 3.48, 25.88], [5.48, 0.09, 26.52], [2.75, 2.87, 26.52], [2.19, 5.04, 27.13], [0.55, 2.26, 27.13], [0.01, 2.22, 48.88], [2.75, 2.22, 47.91], [1.38, 3.6, 46.24], [1.38, 0.82, 46.24], [5.48, 2.21, 44.59], [2.74, 2.21, 43.68], [0.0, 2.21, 41.6], [2.74, 2.21, 40.72], [1.37, 3.6, 39.11], [1.37, 0.82, 39.11], [5.48, 2.21, 37.5], [2.74, 2.21, 36.61], [0.0, 2.21, 34.54], [2.74, 2.21, 33.65], [1.37, 3.6, 32.04], [1.37, 0.82, 32.04], [0.01, 2.22, 30.43], [2.78, 2.2, 29.51], [2.75, 5.0, 48.88], [0.01, 5.0, 47.91], [4.12, 0.83, 46.24], [4.12, 3.6, 46.24], [2.74, 4.99, 44.59], [0.0, 4.99, 43.68], [2.74, 4.99, 41.6], [0.0, 4.99, 40.72], [4.11, 0.82, 39.11], [4.11, 3.6, 39.11], [2.74, 4.99, 37.5], [0.0, 4.99, 36.61], [2.74, 4.99, 34.54], [5.48, 4.99, 33.65], [4.11, 0.82, 32.05], [4.11, 3.6, 32.05], [2.73, 4.99, 30.43], [5.45, 4.98, 29.51]], "largest_force_eV_per_A": 0.016}, "run_times": ["structure search with the learned potential PET-MAD and D3 (72 atoms): 99 s on 16 vCPUs (AMD EPYC).", "r²SCAN+rVV10 potentials and edges of a bulk crystal in our DFT code, 2 runs (6 to 12 atoms): 5 to 6 s each on 16 vCPUs (AMD EPYC, Intel Xeon).", "HSE06 band edges of a bulk crystal in our DFT code (12 atoms): 8 s on 16 vCPUs (AMD EPYC).", "HSE06 band edges of a bulk crystal in our DFT code (6 atoms): 21 s on 16 vCPUs (Intel Xeon).", "r²SCAN+rVV10 relaxation of a slab in our DFT code, 3 runs (36 to 72 atoms): 41 to 251 s each on 16 vCPUs (AMD EPYC).", "r²SCAN+rVV10 single point of a slab in our DFT code, 3 runs (36 to 72 atoms): 16 to 63 s each on 16 vCPUs (AMD EPYC, Intel Xeon)."]}